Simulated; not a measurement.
{"formula": "NbP2O7", "space_group": "P2_1", "property": "phonon spectrum", "method": {"name": "harmonic phonons by finite displacements in r²SCAN", "program": "The DFT code for the forces and phonopy 4.13 for the dynamical matrices, with our own scripts for the force constants, their interpolation and the sums", "known_error": "In our tests of r²SCAN on magnetic insulators, mostly with a U, the highest optical frequency at Γ, without any longitudinal shift, was typically 1% from the measured one and at worst 35% (17 crystals), and the entropy, which lacks the spins' part, up to 22% too low (4). Those tests had phonopy's usual interpolation, and not this one, which hasn't been tested against measurement. It's least sure for the softest sound waves, which it can make too stiff or too soft, and so for the displacements, above all in layers, chains or molecules."}, "notes": ["The force constants are from frozen waves at 8 distinct wavevectors, on a superlattice that is at least 10 Å across. One further wave was calculated apart, and the interpolation doesn't use it.", "The LO–TO splitting is from Born charges and ε∞ found by perturbation theory with PBEsol+U, on the crystal as relaxed in PBEsol+U, with a U of 3.5 eV on Nb, so the longitudinal modes and the highest frequency are less sure than the rest.", "The optical frequencies at Γ are without the shift of the longitudinal modes.", "The sums over the modes are given whether or not the crystal survives to each temperature, and leave out anharmonicity, thermal expansion and the spins' part.", "An instability between the calculated wavevectors could be missed, as could a weak one to a uniform strain.", "The Debye temperature is that of a Debye spectrum with the same mean frequency, and can lie far from the usual one, which rests on the sound waves.", "Wavevectors q are in the reciprocal axes of the conventional cell.", "The remaining notes are on the crystal's structure and ground state.", "r²SCAN can choose the wrong magnetic order, or give one to a crystal that really has none."], "caution": "The crystal's structure or ground state is in some doubt; see the notes after the results.", "structure": {"cell": {"a": 5.024, "b": 8.352, "c": 7.019, "beta": 106.59}, "sites": [["Nb", "2a", 0.2066, 0, 0.2244], ["P", "2a", 0.2398, 0.7291, 0.6016], ["P", "2a", 0.3948, 0.3168, 0.014], ["O", "2a", 0.0034, 0.1695, 0.3268], ["O", "2a", 0.1682, 0.4415, 0.9747], ["O", "2a", 0.1368, 0.8268, 0.415], ["O", "2a", 0.2848, 0.1478, 0.011], ["O", "2a", 0.4115, 0.8525, 0.7662], ["O", "2a", 0.4204, 0.8346, 0.1242], ["O", "2a", 0.4284, 0.5913, 0.5847]], "relaxed_in": "r²SCAN", "starting_structure": "a guess, made by putting other elements into another crystal's structure, and relaxing or resizing it with learned potentials"}, "values": {"has_imaginary_modes": false, "highest_frequency_cm-1": 1245, "optical_frequencies_at_gamma_cm-1": [57, 78, 108, 128, 133, 144, 160, 169, 178, 190, 196, 202, 225, 232, 239, 244, 276, 302, 314, 334, 340, 348, 362, 363, 390, 407, 408, 426, 439, 494, 501, 506, 515, 532, 546, 572, 583, 593, 600, 610, 619, 761, 780, 918, 936, 1008, 1010, 1033, 1034, 1048, 1054, 1084, 1090, 1104, 1111, 1134, 1238], "highest_longitudinal_frequency_at_gamma_cm-1": 1245, "frequencies_at_zone_boundary_cm-1": {"q = (0, 0, 1/2)": [49, 75, 76, 91, 110, 112, 122, 128, 147, 159, 160, 176, 186, 189, 190, 210, 231, 235, 259, 266, 306, 310, 331, 334, 356, 367, 381, 381, 402, 407, 427, 450, 496, 497, 515, 527, 542, 555, 581, 583, 590, 597, 613, 643, 764, 765, 925, 958, 1014, 1018, 1036, 1039, 1057, 1064, 1079, 1085, 1116, 1132, 1196, 1231], "q = (0, 1/2, 0)": [55, 55, 79, 79, 93, 93, 122, 122, 148, 148, 172, 172, 192, 192, 215, 215, 227, 227, 263, 263, 313, 313, 341, 341, 364, 364, 395, 395, 411, 411, 441, 441, 499, 499, 509, 509, 543, 543, 576, 576, 599, 599, 616, 616, 774, 774, 931, 931, 1009, 1009, 1034, 1034, 1049, 1049, 1101, 1101, 1114, 1114, 1231, 1231], "q = (0, 1/2, 1/2)": [56, 56, 72, 72, 87, 87, 126, 126, 153, 153, 166, 166, 191, 191, 219, 219, 234, 234, 269, 269, 301, 301, 327, 327, 363, 363, 374, 374, 403, 403, 438, 438, 496, 496, 520, 520, 548, 548, 578, 578, 593, 593, 630, 630, 764, 764, 941, 941, 1017, 1017, 1034, 1034, 1055, 1055, 1097, 1097, 1110, 1110, 1217, 1217], "q = (1/2, 0, 0)": [59, 81, 84, 102, 116, 125, 139, 145, 159, 166, 170, 188, 196, 197, 209, 218, 219, 247, 263, 267, 292, 304, 328, 331, 341, 357, 368, 369, 404, 404, 431, 435, 489, 498, 522, 526, 550, 556, 583, 592, 598, 606, 621, 621, 761, 767, 923, 924, 1029, 1030, 1047, 1051, 1060, 1064, 1075, 1094, 1121, 1136, 1196, 1219], "q = (1/2, 1/2, 1/2)": [62, 62, 91, 91, 125, 125, 145, 145, 157, 157, 177, 177, 197, 197, 218, 218, 227, 227, 268, 268, 305, 305, 326, 326, 356, 356, 373, 373, 402, 402, 425, 425, 495, 495, 513, 513, 549, 549, 581, 581, 606, 606, 624, 624, 770, 770, 925, 925, 1024, 1024, 1046, 1046, 1073, 1073, 1086, 1086, 1116, 1116, 1210, 1210], "q = (1/2, 0, 1/2)": [66, 84, 101, 108, 108, 124, 127, 129, 146, 147, 168, 168, 190, 201, 211, 223, 242, 244, 276, 281, 296, 305, 330, 334, 350, 359, 367, 378, 398, 403, 429, 430, 490, 495, 509, 512, 546, 551, 581, 582, 602, 606, 621, 628, 769, 770, 919, 931, 1022, 1028, 1040, 1045, 1063, 1072, 1088, 1102, 1107, 1128, 1204, 1214], "q = (1/2, 1/2, 0)": [72, 72, 92, 92, 113, 113, 138, 138, 159, 159, 168, 168, 199, 199, 215, 215, 250, 250, 264, 264, 299, 299, 332, 332, 350, 350, 368, 368, 405, 405, 427, 427, 493, 493, 524, 524, 550, 550, 587, 587, 603, 603, 620, 620, 765, 765, 923, 923, 1029, 1029, 1049, 1049, 1065, 1065, 1087, 1087, 1124, 1124, 1208, 1208]}, "dispersion_cm-1": {"(ζ, 0, 0)": {"ζ = 0": [0, 0, 0, 57, 78, 108, 128, 133, 144, 160, 169, 178, 191, 196, 202, 230, 232, 243, 244, 286, 314, 324, 334, 344, 348, 363, 386, 400, 408, 409, 426, 439, 494, 502, 515, 516, 532, 557, 573, 583, 593, 600, 609, 632, 761, 780, 918, 946, 1008, 1026, 1033, 1048, 1052, 1065, 1084, 1102, 1111, 1134, 1204, 1240], "ζ = 1/4*": [41, 66, 82, 98, 99, 114, 124, 134, 148, 162, 166, 177, 187, 198, 214, 227, 232, 237, 259, 279, 306, 309, 332, 337, 343, 362, 376, 383, 399, 409, 431, 436, 489, 500, 512, 524, 544, 557, 575, 592, 596, 605, 617, 626, 759, 773, 920, 934, 1018, 1024, 1044, 1051, 1059, 1064, 1082, 1098, 1112, 1135, 1200, 1228], "ζ = 1/2": [59, 81, 84, 102, 116, 125, 139, 145, 159, 166, 170, 188, 196, 197, 209, 218, 219, 247, 263, 267, 292, 304, 328, 331, 341, 357, 368, 369, 404, 404, 431, 435, 489, 498, 522, 526, 550, 556, 583, 592, 598, 606, 621, 621, 761, 767, 923, 924, 1029, 1030, 1047, 1051, 1060, 1064, 1075, 1094, 1121, 1136, 1196, 1219]}, "(0, ζ, 0)": {"ζ = 0": [0, 0, 0, 57, 78, 108, 129, 133, 144, 161, 169, 178, 190, 197, 210, 225, 232, 239, 245, 276, 302, 323, 337, 340, 362, 363, 390, 398, 407, 419, 439, 445, 498, 501, 506, 517, 536, 546, 572, 585, 593, 600, 610, 619, 768, 780, 927, 936, 1009, 1010, 1034, 1036, 1048, 1054, 1090, 1104, 1110, 1125, 1235, 1238], "ζ = 1/4*": [34, 50, 52, 61, 80, 110, 119, 131, 141, 161, 174, 177, 183, 192, 215, 224, 228, 232, 251, 272, 306, 320, 339, 340, 363, 364, 392, 397, 408, 416, 439, 443, 498, 500, 506, 513, 539, 545, 573, 581, 596, 600, 612, 619, 770, 778, 929, 935, 1009, 1009, 1034, 1035, 1048, 1052, 1093, 1107, 1108, 1122, 1233, 1235], "ζ = 1/2": [55, 55, 79, 79, 93, 93, 122, 122, 148, 148, 172, 172, 192, 192, 215, 215, 227, 227, 263, 263, 313, 313, 341, 341, 364, 364, 395, 395, 411, 411, 441, 441, 499, 499, 509, 509, 543, 543, 576, 576, 599, 599, 616, 616, 774, 774, 931, 931, 1009, 1009, 1034, 1034, 1049, 1049, 1101, 1101, 1114, 1114, 1231, 1231]}, "(0, 0, ζ)": {"ζ = 0": [0, 0, 0, 57, 78, 108, 128, 134, 144, 160, 169, 178, 193, 196, 202, 227, 232, 242, 244, 277, 314, 320, 334, 342, 348, 363, 368, 390, 408, 414, 426, 446, 494, 501, 515, 516, 532, 560, 579, 583, 593, 602, 609, 636, 761, 780, 918, 965, 1008, 1031, 1033, 1035, 1048, 1062, 1084, 1093, 1111, 1134, 1188, 1245], "ζ = 1/4*": [32, 57, 62, 75, 86, 98, 126, 135, 146, 162, 170, 178, 187, 191, 198, 216, 234, 237, 252, 272, 308, 317, 331, 336, 351, 368, 373, 387, 404, 409, 427, 448, 495, 499, 514, 523, 537, 558, 578, 585, 593, 599, 610, 639, 761, 774, 922, 961, 1010, 1024, 1035, 1037, 1052, 1063, 1083, 1087, 1114, 1133, 1191, 1239], "ζ = 1/2": [49, 75, 76, 91, 110, 112, 122, 128, 147, 159, 160, 176, 186, 189, 190, 210, 231, 235, 259, 266, 306, 310, 331, 334, 356, 367, 381, 381, 402, 407, 427, 450, 496, 497, 515, 527, 542, 555, 581, 583, 590, 597, 613, 643, 764, 765, 925, 958, 1014, 1018, 1036, 1039, 1057, 1064, 1079, 1085, 1116, 1132, 1196, 1231]}}, "density_of_states": {"bin_width_cm-1": 100, "percent_of_modes": [7, 16, 11, 13, 9, 12, 5, 3, 0, 3, 13, 4, 3]}, "mean_frequency_cm-1": 515, "mean_frequency_by_element_cm-1": {"Nb": 240, "P": 641, "O": 518}, "debye_temperature_of_the_mean_frequency_K": 988, "widest_gap_cm-1": 138, "branch_groups": [{"branches": 32, "range_cm-1": [0, 454], "kinetic_energy_percent": {"O": 72, "Nb": 17, "P": 11}}, {"branches": 6, "range_cm-1": [487, 564], "kinetic_energy_percent": {"O": 67, "P": 29}}, {"branches": 6, "range_cm-1": [572, 644], "kinetic_energy_percent": {"O": 68, "P": 28}}, {"branches": 2, "range_cm-1": [759, 780], "kinetic_energy_percent": {"P": 51, "O": 48}}, {"branches": 2, "range_cm-1": [918, 981], "kinetic_energy_percent": {"O": 78, "P": 22}}, {"branches": 10, "range_cm-1": [1008, 1137], "kinetic_energy_percent": {"O": 72, "P": 28}}, {"branches": 2, "range_cm-1": [1186, 1245], "kinetic_energy_percent": {"O": 62, "P": 38}}], "zero_point_energy_meV_per_atom": 95.7, "vibrational_free_energy_meV_per_atom": {"50 K": 96, "100 K": 94, "200 K": 87, "298 K": 74, "600 K": 2, "1000 K": -143}, "vibrational_entropy_J_per_K_mol_atoms": {"50 K": 1.1, "100 K": 4.0, "200 K": 10.2, "298 K": 15.8, "600 K": 28.9, "1000 K": 40.3}, "isochoric_heat_capacity_J_per_K_mol_atoms": {"50 K": 2.4, "100 K": 6.2, "200 K": 12.0, "298 K": 15.7, "600 K": 21.3, "1000 K": 23.4}, "isochoric_specific_heat_at_298_K_J_per_g_K": 0.589, "mean_on_site_force_constant_N_per_m": {"Nb": 438, "P": 997, "O": 365}, "rms_displacement_along_one_axis_at_298_K_Å": {"Nb": 0.072, "P": 0.081, "O": 0.108}, "rms_displacement_along_one_axis_at_0_K_Å": {"Nb": 0.034, "P": 0.042, "O": 0.061}, "rms_displacement_by_axis_at_298_K_Å": {"Nb": {"a": 0.066, "b": 0.072, "c": 0.074}, "P": {"a": 0.076, "b": 0.082, "c": 0.084}, "O": {"a": 0.108, "b": 0.106, "c": 0.11}}}, "ground_state": {"method": "r²SCAN", "program": "dft", "energy_above_hull_meV_per_atom": 16, "magnetic_order": "ferromagnetic", "kind_of_order_is_decided_in_this_method": false}, "notes_on_the_results": {"notes": ["For the interpolation, each force constant, apart from the dipoles' part, which is summed by Ewald's method, is shared among its pair's periodic images, with weights that fall as the seventh power of their distance, and the shares are then adjusted to meet Born and Huang's conditions of rotational invariance and zero stress. That leaves the modes at the superlattice's own wavevectors as they were calculated.", "Calculated apart, the lowest mode is 23 cm⁻¹ at q = (1/8, 0, 0), where the interpolation gives 22.", "The zone's boundary is listed only where a wave doubles the cell. The softest mode there has 47% of its kinetic energy on O, 30% on Nb and 23% on P, and moves the atoms mostly along a. O moves furthest.", "The forces are those of its calculated ferromagnetic order at 0 K.", "The dispersion's lines are in the reciprocal axes of the conventional cell, and run from Γ up to the wave that doubles the primitive cell. A point with * is interpolated, which is least sure for the lowest branches, and can make a real mode imaginary, or an imaginary one real. At ζ = 0 the longitudinal modes have their shift for that direction.", "The remaining notes are on the crystal's structure and ground state.", "The magnetic order is undecided, since the lowest states are too close to rank with confidence.", "The gap depends on the order: in r²SCAN and on the same k-points, another state, with opposed spins and no net moment, has a gap that is 0.11 eV wider.", "Without a U, the gap in r²SCAN of a compound with moments on an open d shell can be several times too narrow."]}, "run_times": {"this_property": ["r²SCAN single point, 272 runs (spin-polarised): from 41 s (20 atoms, 256 k-points) to 4.4 min (40 atoms, 128 k-points) on 16 vCPUs, summing to 10 h.", "r²SCAN single point, 30 runs (160 atoms, 30 k-points, spin-polarised): 4.3 to 11 min each on 32 vCPUs, summing to 3.1 h.", "PBEsol+U single point, 4 runs (20 atoms, spin-polarised): from 11 s (20 k-points, light settings) to 25 s (36 k-points) on 4 vCPUs (AMD EPYC), summing to 72 s.", "PBEsol+U single point (20 atoms, 144 k-points, spin-polarised): 26 s on 16 vCPUs (AMD EPYC).", "PBEsol+U search for the lowest filling of the orbitals, 2 runs (20 atoms, 12 k-points, spin-polarised, light settings): 15 to 44 s each on 4 vCPUs (AMD EPYC).", "PBEsol+U relaxation (20 atoms, 36 k-points, spin-polarised, 7 steps): 23 s on 16 vCPUs (AMD EPYC).", "PBEsol+U single point with band energies, 2 runs (20 atoms, 144 k-points, spin-polarised): 20 s (bands at 5 k-points) and 50 s (bands at 88 k-points) on 16 vCPUs (AMD EPYC).", "PBEsol+U DFPT permittivity and Born charges with their ground state (20 atoms, 48 k-points, further k-points of its own for the field's response, spin-polarised): 50 s on 16 vCPUs (AMD EPYC).", "phonopy, phonon spectrum and thermal properties from given force constants (20 atoms): 16 s on 4 vCPUs (Intel Xeon).", "phonopy, phonon spectrum and thermal properties from given force constants (20 atoms): 32 s on 1 vCPU (Intel Xeon).", "phonopy, phonon density of states from given force constants (20 atoms): 9 s on 1 vCPU (Intel Xeon).", "phonopy, phonon dispersion from given force constants (20 atoms): 1 s on 1 vCPU (Intel Xeon).", "Together these used 262 vCPU-hours."]}}